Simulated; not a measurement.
{"property": "binding of a point defect to a dislocation", "host": "Ru", "host_structure": "hcp", "dislocation": "prismatic ⟨a⟩ edge dislocation", "burgers_vector": "1/3⟨11-20⟩, 2.69 Å long", "line": "[0001]", "glide_plane": "{1-100}", "defect": "Ir in place of Ru", "series": ["Substitutes for Ru, and its vacancy, at the prismatic ⟨a⟩ edge dislocation in Ru, by defect", "Ir in place of Ru at the dislocations of Ru, by dislocation", "Substitutional Ir at the prismatic ⟨a⟩ edge dislocation in hcp elements, by host"], "definition": "The defect's energy in the perfect crystal less that at its best place found at the core, each over the same cell without it, so that a positive value means attraction. The defect is defined by the atoms added and removed, and may take any shape.", "cell": "A periodic cell of 648 atoms, 8.5 Å long along the line, has two straight dislocations of opposite sign. Each lies 21 Å from the nearest other, and the cell was strained to cancel its mean normal stresses across the line, which leaves shear stresses of up to 0.3 GPa. Like dislocations repeat every 37 Å on a glide plane, which makes a split or spread core narrower than a lone one. One dislocation takes the defect.", "method": "Plane-wave PAW DFT in our DFT code, at 0 K, with no vibrations or spin–orbit coupling. Every run has a cutoff of 330 eV (the middle of its fade, and below the program's default for many elements), with our DFT code's larger frozen core for Ru, and Gaussian smearing of 0.25 eV. PBEsol relaxed the structures, at its own lattice. The values in r²SCAN and RPBE are single points on those, scaled to each one's own volume. Each supercell's energy follows our DFT code's search for lower electronic states, magnetic ones included. The reference is a perfect supercell of 256 atoms with the same length along the line. Forces are under 0.02 eV/Å, with the atoms over 11 Å across the line from the defect held, on a 1×1×2 k-mesh that is shifted by a quarter step. Half-shifted meshes of 2×2×7 and 3×3×7 in the two cells, run from the same moments with no new search, change PBEsol's binding by +0.04 eV, which is added to each method's value. They also decide between places within 0.08 eV.", "search": "At the core the learned potential PET-MAD made 47 relaxations, from unlike sites and from random leaps. DFT relaxed 5 structures: the lowest of those and some sites picked for their strain or bonding. The perfect crystal was searched likewise, with 1 in DFT.", "known_errors": "This kind of calculation narrowly missed its check against measurements. r²SCAN gave 9 of 13 bindings within a factor of 1.5 (median error 18%), while H in Al, N in Fe, O in Ta and Ag in Al were 36 to 70% too weak. Differences between like cases had 13 of 16 signs right, but a median error of 53%, where 50% was allowed. That covers only the hosts Al, Fe, Ni, Cu, Ag, Ta and W. In a test with embedded-atom potentials, this cell bound a vacancy 27% more strongly in Mg and 57% more strongly in Zr than a cell over twice as wide. In 5 DFT repeats, a line at least half as long again changed the binding by 0.015 eV (3%) on average. In 11 random cases, a search twice as wide and from another seed changed none by over 0.03 eV (3%). On nine bindings in Al, Cu, Mo and W, eight of them in smaller cells, r²SCAN in VASP differed by 0.012 eV (2%) on average, and by at most 0.035 eV (9%). On 27 in Al, Nb and Ta it differed by 0.029 eV (4%) on average, and most for Fe, whose moments differed too: by 0.12 eV (14%) in Ta, and by 0.23 eV in Nb, where our DFT code found no binding. In 58 tests of r²SCAN, PBEsol and RPBE on small cells, these settings gave forces within 0.5% of those at 600 eV with the default cores.", "binding_energy_eV": {"PBEsol": 0.05, "r²SCAN": 0.06, "RPBE": 0.05}, "agreement": "All find attraction. They span 0.01 eV, or 19% of their mean size.", "by_place": {"about": "PBEsol's binding at each unlike place that it relaxed, on the relaxations' mesh, plus the finer meshes' change of the best place's binding. So the other rows can be 0.1 eV off.", "columns": ["x from the core's middle (Å)", "y", "the clean site's volume (% over the crystal's)", "nearest atoms", "binding (eV)"], "rows": [[-0.9, 4.1, 10.6, "12 Ru at 2.67–2.97 Å", 0.05], [16.1, 0.2, 0.0, "12 Ru at 2.64–2.70 Å", 0.01, "between the dislocations"], [-1.1, 1.2, 21.2, "12 Ru at 2.59–3.07 Å", -0.02], [0.7, 2.0, 11.1, "10 Ru at 2.46–2.96 Å", -0.02], [0.5, -3.6, -5.0, "12 Ru at 2.59–2.66 Å", -0.08]]}, "structures_in_PBEsol": {"about": "Of the main states. Atoms are given in Å from the guest, with z along the line, and at the core y normal to {1-100}. The crystal's nearest neighbours are 2.66 Å apart. A Löwdin charge depends on its basis, and suits only a comparison of the two places.", "clean_core": {"atoms_unlike_the_crystal's_by_common_neighbour_analysis_in_4.25_ang_of_line": {"bcc": 1, "other": 9}}, "at_the_core": {"ang_from_the_core's_middle": 4.2, "side": "away from the extra half-plane (stretched)", "clean_site's_Voronoi_volume_percent_over_the_crystal's": 10.6, "nearest_atoms": "12 Ru at 2.67–2.97 Å", "ang_off_its_site": 0.01, "host_atoms_that_moved_over_0.3_bonds": 0, "Lowdin_charge_e": 0.23, "moment_added_to_the_cell_muB": 0.0, "atoms": ["Ir 0.00 0.00 0.00", "Ru 0.03 1.61 2.13", "Ru 0.03 1.61 -2.13", "Ru 1.63 -2.13 0.00", "Ru -1.68 -2.09 0.00", "Ru -1.60 -0.62 2.13", "Ru 1.55 -0.73 2.13", "Ru -1.60 -0.62 -2.13", "Ru 1.55 -0.73 -2.13", "Ru 1.43 2.39 0.00", "Ru -1.38 2.42 0.00", "Ru -2.96 0.21 0.00", "Ru 2.97 0.13 0.00", "Ru -0.21 -2.90 2.15", "Ru -0.21 -2.90 -2.16", "Ru 2.86 1.68 2.13", "Ru 2.86 1.68 -2.13", "Ru -2.85 1.75 2.13", "Ru -2.85 1.75 -2.13"]}, "in_the_perfect_crystal": {"nearest_atoms": "12 Ru at 2.64–2.70 Å", "ang_off_its_site": 0.0, "host_atoms_that_moved_over_0.3_bonds": 0, "Lowdin_charge_e": 0.27, "moment_added_to_the_cell_muB": 0.0, "atoms": ["Ir 0.00 0.00 0.00", "Ru -1.35 -0.78 2.13", "Ru -1.35 -0.78 -2.13", "Ru 0.00 1.56 2.13", "Ru 1.35 -0.78 2.13", "Ru 1.35 -0.78 -2.13", "Ru 0.00 1.56 -2.13", "Ru 2.70 0.00 0.00", "Ru -1.35 2.34 0.00", "Ru 1.35 2.34 0.00", "Ru 1.35 -2.34 0.00", "Ru -2.70 0.00 0.00", "Ru -1.35 -2.34 0.00", "Ru -2.69 1.56 -2.13", "Ru 0.00 -3.11 -2.13", "Ru 0.00 -3.11 2.13", "Ru -2.69 1.56 2.13", "Ru 2.70 1.56 2.12", "Ru 2.70 1.56 -2.13"]}}, "run_times": ["PBEsol relaxation of the host alone in the dipole's cell, with a search for lower electronic states, in our DFT code (648 atoms): 195 s on one H200.", "a search of a defect's sites and shapes, with the learned potential PET-MAD, 2 runs (256 to 648 atoms): 125 to 207 s each on 16 vCPUs (AMD EPYC).", "PBEsol relaxation of the defect in the dipole's cell, with a search for lower electronic states, in our DFT code, 4 runs (648 atoms): 150 to 155 s each on one H200.", "PBEsol relaxation of the defect in the dipole's cell, with a search for lower electronic states, in our DFT code (648 atoms): 152 s on one H100.", "PBEsol single point of the host alone in the dipole's cell, on a finer mesh, in our DFT code (648 atoms): 81 s on one H200.", "PBEsol single point of the defect in the dipole's cell, on a finer mesh, in our DFT code, 3 runs (648 atoms): 79 to 81 s each on one H200.", "r²SCAN single point of the defect in the dipole's cell, with a search for lower electronic states, in our DFT code (648 atoms): 258 s on one H200.", "r²SCAN single point of the host alone in the dipole's cell, with a search for lower electronic states, in our DFT code (648 atoms): 259 s on one H200.", "RPBE single point of the defect in the dipole's cell, with a search for lower electronic states, in our DFT code (648 atoms): 140 s on one H200.", "RPBE single point of the host alone in the dipole's cell, with a search for lower electronic states, in our DFT code (648 atoms): 136 s on one H200.", "PBEsol relaxation of the host alone in the perfect supercell, with a search for lower electronic states, in our DFT code (256 atoms): 602 s on 16 vCPUs (AMD EPYC).", "PBEsol relaxation of the defect in the perfect supercell, with a search for lower electronic states, in our DFT code (256 atoms): 601 s on 16 vCPUs (AMD EPYC).", "PBEsol single point of the host alone in the perfect supercell, on a finer mesh, in our DFT code (256 atoms): 25 s on one H200.", "PBEsol single point of the defect in the perfect supercell, on a finer mesh, in our DFT code (256 atoms): 28 s on one H200.", "r²SCAN single point of the defect in the perfect supercell, with a search for lower electronic states, in our DFT code (256 atoms): 895 s on 16 vCPUs (AMD EPYC).", "r²SCAN single point of the host alone in the perfect supercell, with a search for lower electronic states, in our DFT code (256 atoms): 907 s on 16 vCPUs (AMD EPYC).", "RPBE single point of the defect in the perfect supercell, with a search for lower electronic states, in our DFT code (256 atoms): 498 s on 16 vCPUs (AMD EPYC).", "RPBE single point of the host alone in the perfect supercell, with a search for lower electronic states, in our DFT code (256 atoms): 582 s on 16 vCPUs (AMD EPYC)."]}